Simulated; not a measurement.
{"formula": "Fr3PoF8", "space_group": "I-42m", "property": "magnetocrystalline anisotropy and orbital moments", "method": {"name": "r²SCAN with spin–orbit coupling, by second variation with a local stand-in for r²SCAN's exchange–correlation kernel in the spins' response", "program": "dft", "known_error": "On 20 ferromagnetic metals in our tests, given their measured structures and orders, it had the measured easy direction for 15 and the anisotropy constant within a factor of two for 10, but another order can reverse its sign."}, "notes": ["These values belong to the calculated collinear order, which may well not be the real one, and another order would have others.", "The finest k-mesh has 1,728 points, with 146 empty bands and a smearing of 0.1 eV.", "An element's sites are numbered as they come in the structure.", "The remaining notes are on the crystal's structure and ground state.", "Nearly all the compounds of Fr and Po from which the hull is built are copies of like elements' compounds, so a missing competing phase is likelier than usual.", "Without a U, r²SCAN can turn an insulating oxide or halide with moments into a metal.", "r²SCAN can give a metal moments that are too large, or that the real one lacks, and can choose the wrong order."], "caution": "The crystal's structure or ground state is in some doubt; see the notes after the results.", "structure": {"cell": {"a": 7.417, "c": 9.447}, "sites": [["Fr", "2a", 0, 0, 0], ["Fr", "4d", 0, 0.5, 0.25], ["Po", "2b", 0, 0, 0.5], ["F", "8i", 0.1207, 0.1207, 0.3133], ["F", "8i", 0.1968, 0.1968, 0.5646]], "relaxed_in": "r²SCAN", "starting_structure": "a guess, made by putting other elements into another crystal's structure, with its cell estimated from like compounds, by learned potentials and a fit to DFT's volumes"}, "values": {"anisotropy_constant_MJ_per_m3": null}, "ground_state": {"method": "r²SCAN", "program": "dft", "energy_above_hull_meV_per_atom": 0, "magnetic_order": "ferromagnetic", "kind_of_order_is_decided_in_this_method": false}, "notes_on_the_results": {"notes": ["None of the figures below is given as a value, since it is an oxide or a halide that comes out as a metal, which is often false and then spoils the anisotropy.", "Spin–orbit coupling is added to the collinear state by second variation. In r²SCAN the spin moments within atomic spheres are Po 0.13, F1 0.10, F2 0.10 μB. The magnetic atoms are taken to be those of Po, F1 and F2.", "The easy axis comes out as c. Spins at right angles to it, along a, cost 0.0056 meV per magnetic atom more, so K = 0.0309 MJ/m³, to within about 0.0080 from the k-points and their smearing.", "Orbital moments within atomic spheres, in second variation, with the spins along c and then along a, and positive where parallel to the atom's spin: F2 0.002 and 0.001 μB.", "The remaining notes are on the crystal's structure and ground state.", "The magnetic order is undecided, since a rougher run with opposed spins, which are slight within the atomic spheres, ended near or below parallel spins and wasn't followed up."]}, "run_times": {"this_property": ["r²SCAN single point with force-theorem magnetic anisotropy, 2 runs (12 atoms, 6×6×6 k-mesh, spin-polarised): 1.9 min and 6.3 min (12×12×12 k-mesh for the non-self-consistent bands) on 16 vCPUs (Intel Xeon).", "pymatgen, Ewald sums of magnetic dipoles: 2 s on 4 vCPUs (Intel Xeon).", "Together these used 2.2 vCPU-hours."]}}